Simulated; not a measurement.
{"material": "Pm-3n Nb₃Sn(110) on Pn-3m SiC₂N₄(110)", "family": "metals on semiconductors and insulators", "design": {"substrate": "SiC2N4", "film": "Nb3Sn", "fit": 1}, "method": "One abrupt interface between two stoichiometric slabs in vacuum, at 0 K, with the film strained to the substrate. Indices are on the axes of each space group's standard setting. Each crystal was relaxed beforehand in r²SCAN+rVV10 in VASP. The learned potential PET-MAD ranked its faces and endings, and with D3 chose the arrangement, and but for magnetic metals and some other magnets set the film's thinning and inner displacements and each slab's far face, which DFT holds as they are. r²SCAN+rVV10 in our DFT code (PAW, 480 eV, dipole correction) relaxed up to 6 Å on each side of the interface, and the same atoms of each slab alone, for up to three pairs of endings. The values are those of the pair with the highest work of separation less the cost of its two cuts, which is the potential's less what the bare slabs gain in DFT. Band edges are those of the unstrained bulk crystals in HSE06, plus any spin–orbit shift from r²SCAN in VASP, lined up by the atoms' potentials in each slab's middle, and followed to the interface along any field there.", "check_against_measurements": {"summary": "The barriers were compared with published measurements on 249 pairs, whatever face was measured and with a pair's two barriers related by its measured gap, and were 0.45 eV off for electrons and 0.53 for holes (root mean square), with the largest misses on wide gaps. Their differences between two substrates under one metal beat predicting none, though for electrons only narrowly without the gaps of over 5 eV, but those between two metals on one substrate didn't: they were 0.44 eV off against 0.38, though 70% of those measured at 0.2 eV or more had the right sign. The works were compared with those of 62 pairs, mostly from liquid drops on ceramics or glass and then raised by 28% (the median by which the solid metals' calculated surface energies exceed their liquids' measured surface tensions), and were 0.76 J/m² too high on average, most of all on nitrides, SiC and diamond, and their differences were worse than predicting none (1.04 against 0.54 J/m²). The dipole is unchecked. Where two metals' barriers were calculated to differ by 0.65 eV or more, the measured difference was typically a third of that, so a ranking of metals is the calculation's, and may not hold in real contacts. The 25 electron barriers that were calculated at 0.6 eV or less, with 1.5 eV or more for holes, were 0.5 eV too low on average. About a fifth of the library was added after this comparison: most of its magnets, ordered alloys and semimetals, every crystal of over 24 atoms, and those with Pr, Nd or a noble gas. Eleven electron barriers with those metals, seven of them Cr's, were then 0.77 eV off, or 0.43 without Cr on BN, which was 2.2 eV too low. Three more were stopped unfinished.", "properties": {"electron barrier": {"bar": "missed, with an error in a change of substrate of 0.63 eV, against a bar of 0.40 and 1.31 for predicting no change", "least_change_taken_as_resolved": "0.65 eV"}, "hole barrier": {"bar": "missed, with an error in a change of substrate of 0.80 eV, against a bar of 0.40 and 1.71 for predicting no change", "least_change_taken_as_resolved": "0.8 eV"}}, "failed": {"a barrier's change between two metals on one substrate": "an error of 0.44 eV, against a bar of 0.40 and 0.38 for predicting no change", "work of separation": "an error in a change of 1.04 J/m², against a bar of 0.45 and 0.54 for predicting no change"}}, "known_limit": "Against measurements of liquid metals on crystals with a gap, this method's works of separation did worse than predicting no change. They are those of ideal, clean faces, and can be many times the measured ones, above all on diamond, SiC and nitrides.", "warnings": ["Nothing tests how far the two crystals would react in time, or whether this interface could be grown. Other faces, endings or oxygen contents can give very different values."], "caution": "Some of these results are doubtful; see the notes after them.", "substrate": {"formula": "SiC2N4", "space_group": "Pn-3m", "lattice_lengths_A": [6.639, 6.639, 6.639], "face": "(110)", "cells_in_the_ending": 1, "outer_planes_before_relaxing": "N, C at 1.0 Å, N at 2.0 Å (the cut goes through a plane of N₂, and leaves it partly filled, with N)", "on_the_relaxed_bare_face": "each element's outermost atom lies at a depth of 0.0 Å for N, 0.1 Å for C and 1.1 Å for Si", "hse06_gap_eV": 5.56, "r2scan_rvv10_gap_without_spin_orbit_coupling_eV": 4.79, "spin_orbit_coupling_included": false, "bare_ionisation_energy_eV": 7.37, "bare_electron_affinity_eV": 1.81}, "film": {"formula": "Nb3Sn", "space_group": "Pm-3n", "lattice_lengths_A": [5.291, 5.291, 5.291], "face": "(110)", "cells_in_the_ending": 1, "outer_planes_before_relaxing": "Sn, Nb₂ at 0.9 Å, Nb₂ at 1.9 Å, Nb₂ at 2.8 Å (the cut goes through a plane of Sn₂, and leaves it partly filled, with Sn)", "on_the_relaxed_bare_face": "each element's outermost atom lies at a depth of 0.0 Å for Sn and 0.9 Å for Nb", "note": "The lattice lengths are the unstrained crystal's, and the bare levels the strained film's.", "bare_work_function_eV": 4.5}, "fit": "3 cells of Nb₃Sn(110) on 2 of SiC₂N₄(110), with [1-11] along [1-10], in 124.7 Å² and 208 atoms; the film is strained by +2.5% and +2.5% in the plane and −2.2% along its normal", "values": {"electron_barrier_eV": 2.75, "hole_barrier_eV": 2.82, "work_of_separation_J_per_m2": 0.85, "shortest_distance_across_A": 2.0, "interface_dipole_eV": -0.06}, "standard_errors": {"electron_barrier_eV": 0.09, "hole_barrier_eV": 0.09, "interface_dipole_eV": 0.09}, "definitions": {"electron_barrier_eV": "The substrate's conduction edge less the Fermi level.", "hole_barrier_eV": "The Fermi level less the substrate's valence edge.", "work_of_separation_J_per_m2": "The energy to part the interface into two relaxed slabs, with the film still strained.", "shortest_distance_across_A": "The shortest distance between an atom of the substrate and one of the film.", "interface_dipole_eV": "How far joining raises the film's levels against the substrate's, from where a common vacuum level puts them.", "standard_errors": "Rough allowances for tied endings, a field in a slab, charge in r²SCAN's bands or a semimetal's gap on the k-mesh. They aren't statistical, and leave out the method's own error."}, "search": ["the learned potential PET-MAD, with D3's dispersion, relaxed 32 placings of 3 pairs of endings, and has a work of separation of 0.76 J/m² for this one", "SiC₂N₄ ends, before relaxing and in one cell of its face, in N, C at 1.0 Å, N at 2.0 Å (the cut goes through a plane of N₂, and leaves it partly filled, with N)", "Nb₃Sn ends, before relaxing and in one cell of its face, in Sn, Nb₂ at 0.9 Å, Nb₂ at 1.9 Å, Nb₂ at 2.8 Å (the cut goes through a plane of Sn₂, and leaves it partly filled, with Sn)"], "other_endings": ["in the same DFT with Nb₃Sn ending in Sn₂, Nb₂ at 0.9 Å, Nb₂ at 1.9 Å, Nb₂ at 2.8 Å, which ranks 0.75 J/m² behind: electron barrier 3.38 eV, hole barrier 2.19 eV, dipole −0.50 eV and work of separation 0.10 J/m², with a bare work function of 4.69 eV for Nb₃Sn and Nb–N nearest across (its joined cell's furthest atom, of N, moved 2.23 Å; less sure, for a field in a slab, states deep in a bare slab's gap, a rearranged joined cell, a rearranged bare slab and a slab that may have changed form)"], "bonding": "shortest distance across 2.00 Å (Nb–N, the film's atom first); contacts within 1.17 times their covalent radii and 0.7 Å of both atoms' shortest: Nb–N 9.6 per nm² at 2.00–2.71 Å, Nb–C 5.6 per nm² at 2.18–2.54 Å, Sn–Si 1.6 per nm² at 2.59–2.67 Å, Nb–Si 0.8 per nm² at 2.86 Å", "structure": {"cell_A": [[0.0, 9.39, 0.0], [-13.279, 0.0, 0.0], [0.0, 0.0, 46.08]], "symbols": "N C N Si Si C C N N N N N N C C N N Si Si C C N N N N N N C C N N Si Si C C N N N N N N C C N N Si Si C C N N N N N C N N C N Si Si C C N N N N N N C C N N Si Si C C N N N N N N C C N N Si Si C C N N N N N N C C N N Si Si C C N N N N N C N Sn Nb Nb Nb Nb Nb Nb Sn Sn Nb Nb Nb Nb Nb Nb Sn Sn Nb Nb Nb Nb Nb Nb Sn Sn Nb Nb Nb Nb Nb Nb Sn Sn Nb Nb Nb Nb Nb Nb Sn Sn Nb Nb Nb Nb Nb Nb Sn Sn Nb Nb Nb Nb Nb Nb Sn Sn Nb Nb Nb Nb Nb Nb Sn Sn Nb Nb Nb Nb Nb Nb Sn Sn Nb Nb Nb Nb Nb Nb Sn Sn Nb Nb Nb Nb Nb Nb Sn Sn Nb Nb Nb Nb Nb Nb Sn", "substrate_atoms": 112, "positions_from_the_learned_potential_A": [[-4.81, 4.97, 6.51], [-5.18, 5.06, 7.63], [-5.51, 5.14, 8.86], [-6.69, 5.15, 9.96], [-2.95, 0.44, 10.49], [-1.91, 7.36, 10.09], [-1.57, 2.67, 9.85], [-2.76, 8.24, 10.33], [-1.18, 6.46, 9.88], [-1.98, 1.5, 9.74], [-1.09, 3.74, 9.92], [-4.21, 1.0, 11.39], [-6.12, 5.23, 11.55], [-4.94, 0.45, 12.21], [-5.18, 4.98, 12.28], [-5.67, 0.0, 13.02], [-4.29, 4.69, 13.02], [-6.64, 0.0, 14.39], [-3.32, 4.69, 14.39], [-1.66, 2.35, 14.39], [-1.66, 7.04, 14.39], [-2.35, 3.33, 14.39], [-0.97, 1.37, 14.39], [-2.35, 6.06, 14.39], [-0.97, 8.02, 14.39], [-4.29, 4.69, 15.75], [-5.67, 0.0, 15.75], [-4.98, 4.69, 16.73], [-4.98, 0.0, 16.73], [-5.67, 4.69, 17.72], [-4.29, 0.0, 17.72], [-6.64, 4.69, 19.08], [-3.32, 0.0, 19.08], [-1.66, 7.04, 19.08], [-1.66, 2.35, 19.08], [-2.35, 8.02, 19.08], [-0.97, 6.06, 19.08], [-2.35, 1.37, 19.08], [-0.97, 3.33, 19.08], [-4.35, 9.28, 20.43], [-5.64, 4.74, 20.49], [-5.44, 9.01, 20.85], [-4.84, 5.03, 21.33], [-6.55, 8.73, 21.32], [-4.06, 5.25, 22.25], [-7.01, 0.26, 22.68], [-2.77, 5.99, 23.02], [-1.32, 3.56, 23.61], [-1.54, 8.14, 22.19], [-1.7, 4.73, 23.64], [-0.93, 2.4, 23.64], [-1.82, 6.97, 21.98], [-1.27, 9.31, 22.31], [-5.64, 1.15, 23.2], [-5.17, 0.91, 24.35], [-4.37, 1.32, 25.29], [-11.44, 4.97, 6.51], [-11.82, 5.06, 7.63], [-12.14, 5.14, 8.86], [-0.05, 5.15, 9.96], [-9.59, 0.44, 10.49], [-8.55, 7.36, 10.09], [-8.21, 2.67, 9.85], [-9.4, 8.24, 10.33], [-7.82, 6.46, 9.88], [-8.62, 1.5, 9.74], [-7.73, 3.74, 9.92], [-10.85, 1.0, 11.39], [-12.75, 5.23, 11.55], [-11.58, 0.45, 12.21], [-11.82, 4.98, 12.28], [-12.31, 0.0, 13.02], [-10.92, 4.69, 13.02], [0.0, 0.0, 14.39], [-9.96, 4.69, 14.39], [-8.3, 2.35, 14.39], [-8.3, 7.04, 14.39], [-8.99, 3.33, 14.39], [-7.61, 1.37, 14.39], [-8.99, 6.06, 14.39], [-7.61, 8.02, 14.39], [-10.92, 4.69, 15.75], [-12.31, 0.0, 15.75], [-11.62, 4.69, 16.73], [-11.62, 0.0, 16.73], [-12.31, 4.69, 17.72], [-10.92, 0.0, 17.72], [0.0, 4.69, 19.08], [-9.96, 0.0, 19.08], [-8.3, 7.04, 19.08], [-8.3, 2.35, 19.08], [-8.99, 8.02, 19.08], [-7.61, 6.06, 19.08], [-8.99, 1.37, 19.08], [-7.61, 3.33, 19.08], [-10.95, 0.05, 20.48], [-12.33, 4.68, 20.5], [-11.52, 0.59, 21.38], [-11.45, 5.22, 21.08], [-12.07, 1.15, 22.32], [-10.55, 5.77, 21.7], [-0.2, 0.87, 23.2], [-9.76, 5.09, 23.04], [-8.63, 2.49, 22.44], [-8.02, 7.3, 23.68], [-9.01, 3.63, 22.55], [-8.28, 1.33, 22.31], [-8.48, 6.27, 23.3], [-7.48, 8.42, 23.96], [-13.14, 0.27, 24.79], [-11.9, 0.65, 25.37], [-10.93, 9.12, 25.73], [-11.79, 0.03, 39.57], [-10.01, 7.25, 38.62], [-9.02, 3.96, 38.58], [-11.81, 2.36, 37.67], [-0.73, 3.92, 37.67], [-11.18, 5.59, 37.04], [-7.97, 5.44, 36.87], [-9.57, 3.17, 35.89], [-0.73, 1.59, 35.87], [-12.33, 3.96, 35.14], [-11.22, 0.84, 35.12], [-9.57, 5.51, 34.12], [-11.79, 7.07, 34.12], [-0.16, 2.39, 33.18], [-10.13, 2.37, 33.18], [-11.79, 0.03, 32.29], [-11.78, 4.73, 32.29], [-10.13, 7.07, 31.41], [-9.01, 3.96, 31.41], [-11.82, 2.38, 30.46], [-0.71, 3.95, 30.43], [-11.21, 5.53, 29.45], [-7.91, 5.51, 29.52], [-9.6, 3.11, 28.63], [-0.75, 1.58, 28.62], [-12.36, 3.89, 27.62], [-11.28, 0.78, 27.73], [-9.55, 5.59, 27.02], [-11.69, 7.22, 26.79], [-0.22, 2.22, 25.86], [-10.44, 2.3, 25.87], [-11.5, 4.88, 24.99], [-2.94, 3.16, 39.57], [-1.16, 0.99, 38.62], [-0.17, 7.09, 38.58], [-2.96, 5.49, 37.67], [-5.16, 7.05, 37.67], [-2.32, 8.72, 37.04], [-12.39, 8.57, 36.87], [-0.72, 6.3, 35.89], [-5.15, 4.72, 35.87], [-3.48, 7.09, 35.14], [-2.36, 3.97, 35.12], [-0.72, 8.64, 34.12], [-2.93, 0.81, 34.12], [-4.58, 5.52, 33.18], [-1.28, 5.5, 33.18], [-2.93, 3.16, 32.29], [-2.93, 7.86, 32.29], [-1.28, 0.81, 31.41], [-0.16, 7.09, 31.41], [-2.88, 5.52, 30.47], [-5.13, 7.08, 30.5], [-2.36, 8.63, 29.48], [-12.37, 8.6, 29.5], [-0.69, 6.31, 28.55], [-5.09, 4.74, 28.79], [-3.54, 6.96, 27.7], [-2.35, 4.02, 27.56], [-0.73, 8.68, 26.58], [-2.97, 0.78, 26.77], [-4.84, 5.47, 26.1], [-1.08, 5.47, 25.78], [-3.11, 7.62, 25.01], [-7.36, 6.29, 39.57], [-5.58, 4.12, 38.62], [-4.59, 0.83, 38.58], [-7.38, 8.62, 37.67], [-9.59, 0.79, 37.67], [-6.75, 2.46, 37.04], [-3.54, 2.31, 36.87], [-5.14, 0.04, 35.89], [-9.58, 7.85, 35.87], [-7.9, 0.83, 35.14], [-6.79, 7.1, 35.12], [-5.15, 2.38, 34.12], [-7.36, 3.94, 34.12], [-9.01, 8.65, 33.18], [-5.71, 8.63, 33.18], [-7.36, 6.29, 32.29], [-7.36, 1.6, 32.29], [-5.7, 3.94, 31.41], [-4.58, 0.83, 31.41], [-7.34, 8.65, 30.49], [-9.59, 0.83, 30.5], [-6.78, 2.42, 29.54], [-3.47, 2.37, 29.44], [-5.11, 0.01, 28.67], [-9.54, 7.88, 28.74], [-7.9, 0.7, 27.86], [-6.72, 7.07, 27.69], [-5.18, 2.46, 26.95], [-7.32, 4.1, 27.04], [-8.93, 8.61, 25.9], [-5.81, 8.84, 25.84], [-7.69, 1.92, 25.38]], "relaxed_positions_A": [[-4.81, 4.97, 6.51], [-5.18, 5.06, 7.63], [-5.51, 5.14, 8.86], [-6.69, 5.15, 9.96], [-2.95, 0.44, 10.49], [-1.91, 7.36, 10.09], [-1.57, 2.67, 9.85], [-2.76, 8.24, 10.33], [-1.18, 6.46, 9.88], [-1.98, 1.5, 9.74], [-1.09, 3.74, 9.92], [-4.21, 1.0, 11.39], [-6.12, 5.23, 11.55], [-4.94, 0.45, 12.21], [-5.18, 4.98, 12.28], [-5.67, 0.0, 13.02], [-4.29, 4.69, 13.02], [-6.64, 0.0, 14.39], [-3.32, 4.69, 14.39], [-1.66, 2.35, 14.39], [-1.66, 7.04, 14.39], [-2.35, 3.33, 14.39], [-0.97, 1.37, 14.39], [-2.35, 6.06, 14.39], [-0.97, 8.02, 14.39], [-4.29, 4.69, 15.75], [-5.67, 0.0, 15.75], [-4.98, 4.69, 16.73], [-4.98, 0.0, 16.73], [-5.67, 4.69, 17.72], [-4.29, 0.0, 17.72], [-6.64, 4.69, 19.08], [-3.32, 0.0, 19.08], [-1.66, 7.04, 19.08], [-1.66, 2.35, 19.08], [-2.35, 8.02, 19.08], [-0.97, 6.06, 19.08], [-2.35, 1.37, 19.08], [-0.97, 3.33, 19.08], [-4.32, 9.28, 20.43], [-5.65, 4.7, 20.45], [-5.39, 8.92, 20.84], [-4.75, 5.02, 21.19], [-6.46, 8.56, 21.31], [-3.85, 5.27, 21.96], [-7.03, 0.07, 22.65], [-2.66, 5.95, 22.96], [-1.16, 3.64, 24.08], [-1.46, 8.17, 22.16], [-1.68, 4.76, 23.68], [-0.89, 2.46, 23.59], [-1.66, 6.98, 21.98], [-1.3, 9.37, 22.3], [-5.72, 1.03, 23.21], [-5.18, 0.73, 24.33], [-4.43, 1.2, 25.29], [-11.44, 4.97, 6.51], [-11.82, 5.06, 7.63], [-12.14, 5.14, 8.86], [-0.05, 5.15, 9.96], [-9.59, 0.44, 10.49], [-8.55, 7.36, 10.09], [-8.21, 2.67, 9.85], [-9.4, 8.24, 10.33], [-7.82, 6.46, 9.88], [-8.62, 1.5, 9.74], [-7.73, 3.74, 9.92], [-10.85, 1.0, 11.39], [-12.75, 5.23, 11.55], [-11.58, 0.45, 12.21], [-11.82, 4.98, 12.28], [-12.31, 0.0, 13.02], [-10.92, 4.69, 13.02], [0.0, 0.0, 14.39], [-9.96, 4.69, 14.39], [-8.3, 2.35, 14.39], [-8.3, 7.04, 14.39], [-8.99, 3.33, 14.39], [-7.61, 1.37, 14.39], [-8.99, 6.06, 14.39], [-7.61, 8.02, 14.39], [-10.92, 4.69, 15.75], [-12.31, 0.0, 15.75], [-11.62, 4.69, 16.73], [-11.62, 0.0, 16.73], [-12.31, 4.69, 17.72], [-10.92, 0.0, 17.72], [0.0, 4.69, 19.08], [-9.96, 0.0, 19.08], [-8.3, 7.04, 19.08], [-8.3, 2.35, 19.08], [-8.99, 8.02, 19.08], [-7.61, 6.06, 19.08], [-8.99, 1.37, 19.08], [-7.61, 3.33, 19.08], [-10.96, 0.04, 20.45], [-12.33, 4.68, 20.46], [-11.52, 0.56, 21.38], [-11.38, 5.12, 21.07], [-12.05, 1.07, 22.35], [-10.45, 5.55, 21.71], [-0.24, 0.94, 23.21], [-9.64, 4.83, 23.05], [-8.6, 2.25, 22.3], [-7.98, 7.08, 23.56], [-8.92, 3.41, 22.39], [-8.31, 1.08, 22.15], [-8.31, 5.97, 23.29], [-7.58, 8.25, 23.86], [-13.23, 0.25, 24.79], [-12.1, 0.57, 25.55], [-10.85, 9.46, 25.46], [-11.86, -0.02, 39.52], [-10.08, 7.2, 38.58], [-9.09, 3.91, 38.53], [-11.88, 2.31, 37.63], [-0.81, 3.87, 37.63], [-11.25, 5.54, 36.99], [-8.04, 5.39, 36.83], [-9.64, 3.12, 35.84], [-0.8, 1.54, 35.83], [-12.4, 3.91, 35.09], [-11.29, 0.79, 35.08], [-9.65, 5.46, 34.08], [-11.86, 7.03, 34.08], [-0.23, 2.35, 33.13], [-10.21, 2.32, 33.13], [-11.86, -0.01, 32.25], [-11.86, 4.68, 32.25], [-10.2, 7.02, 31.36], [-9.08, 3.91, 31.36], [-11.91, 2.34, 30.46], [-0.81, 3.92, 30.37], [-11.35, 5.53, 29.39], [-8.05, 5.51, 29.47], [-9.74, 3.08, 28.61], [-0.78, 1.57, 28.56], [-12.45, 3.93, 27.61], [-11.33, 0.77, 27.65], [-9.63, 5.53, 26.97], [-11.85, 7.03, 26.8], [-0.31, 2.33, 25.71], [-10.37, 2.25, 25.81], [-11.54, 4.82, 24.93], [-3.01, 3.11, 39.52], [-1.23, 0.94, 38.58], [-0.24, 7.04, 38.53], [-3.03, 5.44, 37.63], [-5.23, 7.0, 37.63], [-2.4, 8.67, 36.99], [-12.47, 8.52, 36.83], [-0.79, 6.25, 35.84], [-5.23, 4.67, 35.83], [-3.55, 7.04, 35.09], [-2.44, 3.92, 35.08], [-0.8, 8.59, 34.08], [-3.01, 0.77, 34.08], [-4.66, 5.48, 33.13], [-1.35, 5.45, 33.13], [-3.01, 3.12, 32.25], [-3.01, 7.81, 32.25], [-1.35, 0.76, 31.36], [-0.23, 7.04, 31.36], [-2.97, 5.48, 30.44], [-5.2, 7.05, 30.46], [-2.45, 8.62, 29.43], [-12.47, 8.6, 29.43], [-0.84, 6.27, 28.52], [-5.15, 4.7, 28.71], [-3.67, 6.95, 27.67], [-2.41, 3.91, 27.6], [-0.76, 8.65, 26.55], [-3.03, 0.71, 26.78], [-5.25, 5.58, 25.99], [-1.09, 5.35, 25.7], [-3.16, 7.49, 24.98], [-7.44, 6.24, 39.52], [-5.66, 4.07, 38.58], [-4.67, 0.78, 38.53], [-7.46, 8.57, 37.63], [-9.66, 0.74, 37.63], [-6.82, 2.41, 36.99], [-3.62, 2.26, 36.83], [-5.22, -0.01, 35.84], [-9.65, 7.8, 35.83], [-7.98, 0.78, 35.09], [-6.86, 7.05, 35.08], [-5.22, 2.33, 34.08], [-7.43, 3.9, 34.08], [-9.08, 8.61, 33.13], [-5.78, 8.58, 33.13], [-7.43, 6.25, 32.25], [-7.43, 1.55, 32.25], [-5.78, 3.89, 31.36], [-4.66, 0.78, 31.36], [-7.45, 8.6, 30.47], [-9.68, 0.78, 30.47], [-6.91, 2.38, 29.47], [-3.5, 2.33, 29.4], [-5.22, -0.04, 28.66], [-9.65, 7.9, 28.63], [-7.95, 0.7, 27.75], [-6.82, 7.02, 27.7], [-5.25, 2.35, 26.95], [-7.43, 3.97, 27.11], [-9.02, 8.7, 25.77], [-5.84, 8.73, 25.87], [-7.67, 1.96, 25.26]], "largest_force_eV_per_A": 0.158}, "notes_on_the_results": {"warnings": ["The slab of SiC₂N₄ carries a field, by which its levels are put 0.57 eV higher at the interface than in its middle. The values are less sure for that.", "Alone, the slab of SiC₂N₄ has states deep in its gap, as a face that isn't fully reconstructed does. Its bare levels, the dipole and the work may therefore be far from a real surface's, and so may the line-up where the crystals hardly bond.", "The joined cell has rearranged, moving an atom of N in SiC₂N₄ by 2.2 Å, and another search could end elsewhere.", "Alone, the slab of SiC₂N₄ has rearranged, moving an atom of N by 3.7 Å. Its bare levels are that slab's, and the work is measured against it.", "In the joined cell, through much of the slab of SiC₂N₄, some distances between neighbours have changed by about 0.9 Å beyond any strain, so it may no longer have the structure that is named."]}, "run_times": ["structure search with the learned potential PET-MAD and D3 (208 atoms): 1,032 s on 16 vCPUs (AMD EPYC).", "r²SCAN+rVV10 potentials and edges of a bulk crystal in our DFT code (14 atoms): 5 s on 16 vCPUs (AMD EPYC).", "HSE06 band edges of a bulk crystal in our DFT code (14 atoms): 7 s on 16 vCPUs (AMD EPYC).", "r²SCAN+rVV10 relaxation of a slab in our DFT code, 7 runs (96 to 208 atoms): 193 to 2,506 s each on 16 vCPUs (Intel Xeon).", "r²SCAN+rVV10 single point of a slab in our DFT code, 2 runs (208 atoms): 318 to 371 s each on 60 vCPUs (Intel Xeon).", "r²SCAN+rVV10 single point of a slab in our DFT code, 3 runs (96 to 112 atoms): 170 to 250 s each on 16 vCPUs (Intel Xeon)."]}